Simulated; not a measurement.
{"formula": "Gd6CrSi2S14", "space_group": "P1", "property": "orbital make-up of the electronic states", "method": {"name": "r²SCAN, with Löwdin's projections of the states", "program": "our DFT code", "known_error": "In our tests on 61 crystals, our DFT code and VASP agreed within 0.05 eV on a centre and 1 point on a share nine times in ten, but another choice of orbitals often changes a share by 10 to 60% of itself, and typically moves a centre by 0.1 eV, or by 0.3 for an early metal's d and 0.7 for a metal's p."}, "notes": ["Our DFT code projects the states on free atoms' orbitals, made orthogonal by Löwdin's method, and our own script averages over energy, so counts and shares are approximate.", "A shell's centre is the mean energy of the middle 80% of its filled states, over all its element's atoms, and its marks are the means around their 10% and 90% points. Its count includes its share of the bonds, so a formally empty shell has one too.", "r²SCAN puts Gd's filled 4f states about 3 eV too high, and its empty ones too low.", "Energies are from the valence-band top, and states are counted down to −12 eV, or −17 for Gd 5d, Cr 3d, Si 3p and S 3p. A shell may have gaps between its marks, so its centre is a mean and needn't be a level. Weight in a distant band can pull a mark far out, and the centre too.", "The shares of the highest filled and the lowest empty state are means over any states that are degenerate with them. Those within 0.3 eV can differ, since a flatter band nearby can outweigh that state.", "The rest of the states lies in shells that aren't named, such as most elements' outer s, or in no orbital, as between the atoms. Most metals' empty p shells aren't projected on, so their neighbours' counts and shares take in part of that weight.", "The d shell of Gd is wide enough to take in part of the neighbours' states, so its weight in the filled states can be too high.", "These states are calculated without spin–orbit coupling, which would split Gd 4f.", "The remaining notes are on the crystal's structure and ground state.", "r²SCAN can choose the wrong magnetic order, or give one to a crystal that really has none."], "caution": "The crystal's structure or ground state is in some doubt; see the notes after the results.", "values": {"filled_shells": {"Gd 5d": {"electrons_per_atom": 1.8, "centre_eV": null, "lower_mark_eV": null, "upper_mark_eV": -2.7}, "Gd 4f": {"electrons_per_atom": 7.1, "centre_eV": -6.1, "lower_mark_eV": -6.2, "upper_mark_eV": -6.0}, "Cr 3d": {"electrons_per_atom": 4.8, "centre_eV": -2.39, "lower_mark_eV": -5.1, "upper_mark_eV": -0.6}, "Si 3p": {"electrons_per_atom": 2.2, "centre_eV": null, "lower_mark_eV": null, "upper_mark_eV": -4.5}, "S 3p": {"electrons_per_atom": 4.7, "centre_eV": -4.0, "lower_mark_eV": -6.3, "upper_mark_eV": -2.4}}, "shares_within_0.3_eV_of_the_valence_band_top_percent": {"Cr 3d": 54, "S 3p": 27, "Gd 5d": 8, "Gd 4f": 5, "the rest": 6}, "shares_within_0.3_eV_of_the_conduction_band_bottom_percent": {"Gd 4f": 39, "Gd 5d": 27, "Cr 3d": 18, "S 3p": 9, "Si 3p": 1, "the rest": 7}, "shares_of_the_highest_filled_state_percent": {"Cr 3d": 53, "S 3p": 28, "Gd 5d": 7, "Gd 4f": 6, "the rest": 5}, "shares_of_the_lowest_empty_state_percent": {"Gd 5d": 34, "Cr 3d": 27, "Gd 4f": 20, "S 3p": 10, "Si 3p": 1, "the rest": 8}}, "structure": {"cell": {"a": 5.679, "b": 9.876, "c": 9.969, "alpha": 119.41, "beta": 90.36, "gamma": 90.02}, "sites": [["Gd", "1a", 0, 0, 0], ["Gd", "1a", 0.0018, 0.5193, 0.1018], ["Gd", "1a", 0.0045, 0.41, 0.5095], ["Gd", "1a", 0.5039, 0.2888, 0.7445], ["Gd", "1a", 0.5055, 0.8745, 0.2325], ["Gd", "1a", 0.5072, 0.7675, 0.6424], ["Cr", "1a", 0.23, 0.6428, 0.8695], ["Si", "1a", 0.0946, 0.9754, 0.5389], ["Si", "1a", 0.5874, 0.3118, 0.2038], ["S", "1a", 0.2189, 0.3091, 0.2021], ["S", "1a", 0.2398, 0.1219, 0.4591], ["S", "1a", 0.2399, 0.7502, 0.3965], ["S", "1a", 0.2409, 0.0559, 0.7627], ["S", "1a", 0.4628, 0.8838, 0.9602], ["S", "1a", 0.4636, 0.5569, 0.0249], ["S", "1a", 0.4798, 0.4786, 0.6141], ["S", "1a", 0.7258, 0.978, 0.5417], ["S", "1a", 0.7321, 0.2314, 0.98], ["S", "1a", 0.7346, 0.1636, 0.2811], ["S", "1a", 0.735, 0.5372, 0.3465], ["S", "1a", 0.98, 0.8091, 0.1286], ["S", "1a", 0.9964, 0.7269, 0.7141], ["S", "1a", 0.9986, 0.4016, 0.786]], "relaxed_in": "r²SCAN", "starting_structure": "a guess, made by putting other elements into another crystal's structure, and relaxing or resizing it with learned potentials"}, "ground_state": {"method": "r²SCAN", "program": "our DFT code", "energy_above_hull_meV_per_atom": 0, "magnetic_order": "antiferromagnetic"}, "notes_on_the_results": {"notes": ["Part of Gd 5d lies far down, among the s bands, which pull its lower mark down to −13.6 eV, and can pull its centre too, which comes out at −5.25 eV, so neither is given as a value.", "Part of Si 3p lies far down, among the s bands, which pull its lower mark down to −14.3 eV, and can pull its centre too, which comes out at −8.73 eV, so neither is given as a value.", "The remaining notes are on the crystal's structure and ground state.", "The crystal's relaxation began in space group P3 with 23 atoms in the primitive cell, and didn't keep that symmetry.", "Without a U, the gap in r²SCAN of a compound with moments on an open d shell can be several times too narrow."]}, "run_times": {"this_property": ["Our DFT code, r²SCAN single point with density of states (46 atoms, 48 k-points, 294-point k-mesh for the density of states, spin-polarised): 74 min on 16 vCPUs (Intel Xeon)."]}}